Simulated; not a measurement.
{"formula": "Pd2PTe2", "space_group": "P6_3/mmc", "property": "orbital make-up of the electronic states", "method": {"name": "r²SCAN+rVV10, with Löwdin's projections of the states", "program": "our DFT code", "known_error": "In our tests on 61 crystals, our DFT code and VASP agreed within 0.05 eV on a centre and 1 point on a share nine times in ten, but another choice of orbitals often changes a share by 10 to 60% of itself, and typically moves a centre by 0.1 eV, or by 0.3 for an early metal's d and 0.7 for a metal's p."}, "notes": ["Our DFT code projects the states on free atoms' orbitals, made orthogonal by Löwdin's method, and our own script averages over energy, so counts and shares are approximate.", "A shell's centre is the mean energy of the middle 80% of its filled states, over all its element's atoms, and its marks are the means around their 10% and 90% points. Its count includes its share of the bonds, so a formally empty shell has one too.", "Energies are from the Fermi level, and states are counted down to −12 eV, or −17 for P 3p, Te 5s and Te 5p. A shell may have gaps between its marks, so its centre is a mean and needn't be a level. Weight in a distant band can pull a mark far out, and the centre too.", "Densities of states are of both spins, and are converged to about 5%, except beside narrow peaks and in dips. Those at the Fermi level are averaged over about 0.1 eV, so beside a steep edge they take in its tail.", "The rest of the states lies in shells that aren't named, such as most elements' outer s, or in no orbital, as between the atoms. Most metals' empty p shells aren't projected on, so their neighbours' counts and shares take in part of that weight.", "These states are calculated without spin–orbit coupling, which would split Te 5p."], "values": {"filled_shells": {"P 3p": {"electrons_per_atom": 3.5, "centre_eV": -3.78, "lower_mark_eV": -6.1, "upper_mark_eV": -0.8}, "Pd 4d": {"electrons_per_atom": 9.1, "centre_eV": -3.83, "lower_mark_eV": -5.7, "upper_mark_eV": -1.9}, "Te 5s": {"electrons_per_atom": 1.9, "centre_eV": -11.73, "lower_mark_eV": -13.1, "upper_mark_eV": -6.1}, "Te 5p": {"electrons_per_atom": 4.1, "centre_eV": -3.61, "lower_mark_eV": -6.2, "upper_mark_eV": -0.8}}, "states_at_the_fermi_level_per_eV_per_atom": 0.51, "mean_states_per_eV_per_atom_in_ranges_from_the_fermi_level": {"−1.5 to 0 eV": 0.48, "−0.3 to 0 eV": 0.52, "0 to 0.3 eV": 0.48, "0 to 1.5 eV": 0.5}, "shares_at_the_fermi_level_percent": {"Te 5p": 44, "Pd 4d": 28, "P 3p": 19, "Te 5s": 3, "the rest": 7}, "states_at_the_fermi_level_per_eV_per_atom_of_its_element": {"P 3p": 0.48, "Pd 4d": 0.35, "Te 5s": 0.034, "Te 5p": 0.56}}, "structure": {"cell": {"a": 3.877, "c": 15.957}, "sites": [["P", "2c", "1/3", "2/3", 0.25], ["Pd", "4e", 0, 0, 0.167], ["Te", "4f", "1/3", "2/3", 0.5775]], "relaxed_in": "r²SCAN+rVV10", "starting_structure": "a guess, made by putting other elements into a known structure and scaling its cell"}, "ground_state": {"method": "r²SCAN+rVV10", "program": "our DFT code", "energy_above_hull_meV_per_atom": 165, "magnetic_order": "none"}, "notes_on_the_results": {"notes": ["Within 1.5 eV of the Fermi level the density of states, per eV and atom and averaged over about 0.1 eV, is highest (0.62) at −0.35 eV. Within 1.5 eV of the Fermi level it is lowest (0.37) at −0.85 eV."]}, "run_times": {"this_property": ["Our DFT code, r²SCAN+rVV10 single point with density of states (10 atoms, 363 k-points, 2,000-point k-mesh for the density of states): 16 s on 16 vCPUs (AMD EPYC)."]}}